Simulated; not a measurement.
{"property": "nucleation of a metal on a surface: a small cluster, flat against heaped", "metal": "Ta", "atoms": 3, "substrate": "TiN(111), with a full layer of O in the places of the next N", "series": ["Ta clusters on TiN(111), with a full layer of O in the places of the next N, by the number of atoms", "Clusters of 3 atoms on TiN(111), with a full layer of O in the places of the next N, by the metal", "Clusters of 3 Ta atoms, by the substrate"], "slab": "The slab was cut from the bulk crystal, with 7 atomic layers, of which 4 are Ti. The lowest 3 are held at the bulk's places. A held layer of O covers its back. Its cell has 108 atoms. The full, ordered layer is an idealised ending.", "method": "Plane-wave PAW DFT, with a dipole correction, a 3×3 k-mesh and 0.15 eV of Gaussian smearing, from which the energies are extrapolated to none. r²SCAN+rVV10 (cutoff 570 eV) chose the structures. RPBE (510 eV) and PBEsol (510 eV) relaxed those again wherever they give a value, with no wider search. All are on r²SCAN+rVV10's lattice. In the DFT code each final energy had a search for lower electronic states with collinear spins, which doesn't try every magnetic order. There is no spin–orbit, zero-point or thermal term, and no vibrations were calculated. The free atom is in each method's lowest state, which needn't be the real atom's.", "search": "The learned potentials PET-MAD-S v1.6.0 and PET-OMat-S v1.0.0 (with D3) and a third one relaxed 370 random, grown and altered starts, and any that split or came within 4.3 Å of its periodic image was dropped. r²SCAN+rVV10 at 450 eV on a 2×2 k-mesh shifted off Γ began to relax 19 of their low structures, and went on with 3, of which 3 had the full settings. A potential also chose some of the relaxations' steps, but every structure here ends on DFT's own forces (at most 0.06 eV/Å, or 0.08 in the other relaxed methods).", "definitions": "A cluster is heaped if an atom sits on top of others, or stands over 1.2 Å above one and clearly further from the slab, so an upright one counts. Any other is called flat, and can be tilted, puckered or even three-dimensional. Either may be a saddle. One under which a bond of the slab has parted counts apart, as reacted. Reactions, alloying and defects weren't searched for. But for their difference, the energies are of the lower of flat and heaped, and a positive binding is a gain.", "known_errors": "This method missed our own marks against measurements. In r²SCAN+rVV10, dimers' binding on metals had a median error of 47% (0.09 eV; always guessing the measured median gives 34%), too strong in 6 of 14, with the right sign in 10 of 11 changes over 0.1 eV. Lone atoms' binding, nearly all on metals, had a median error of 26% (0.53 eV; always guessing the measured median gives 15%), too strong in 21 of 26, with the right sign in 48 of 62 changes over 0.1 eV. Whether the flat cluster of six is the lower gave the observed wetting in 50 of 59 pairs, and wrongly said 'wets' in 9 and 'does not wet' in 0, while guessing that metals alone are wetted gets 50. No nitride, silica or passivated face was among these. A search of twice the effort from another seed, on 25 random pairs of this sort, ended over 0.1 eV lower for 8 of 129 structures and as much higher for 1 (by at most 1.2 eV, or 11% of that one's binding against free atoms). It found 6 forms that the first hadn't, and missed 3. With a denser mesh (and a metal one layer thicker) or a wider sheet, the binding per atom of 12 clusters of four against free atoms moved by at most 0.09 eV (2%). Heaped less flat moved by at most 0.11 eV (10% of its mean size), but for one case whose new search missed the lowest heap, by 2.0 eV.", "doubts": ["Some of these results are doubtful; see the notes after them."], "energies_eV": {"heaped less flat, for the whole cluster (positive if flat is lower)": {"r²SCAN+rVV10": 0.23, "RPBE": 0.14, "PBEsol": -0.24}, "binding per atom, against lone adatoms": {"r²SCAN+rVV10": -0.29, "RPBE": -0.37, "PBEsol": -0.59}, "binding of the last atom, against a lone adatom": {"r²SCAN+rVV10": 0.79, "RPBE": 0.78, "PBEsol": 0.53}, "energy per atom over the bulk metal": {"r²SCAN+rVV10": 2.76, "RPBE": 2.56, "PBEsol": 2.74}, "binding per atom, against free atoms": {"r²SCAN+rVV10": 5.54, "RPBE": 4.91, "PBEsol": 6.19}}, "agreement_on_the_sign": {"heaped less flat, for the whole cluster (positive if flat is lower)": "the methods disagree", "binding per atom, against lone adatoms": "all 3 methods agree"}, "reacted_over_the_lowest_intact_in_r²SCAN+rVV10_eV": -3.65, "structures_in_r²SCAN+rVV10": {"surface_cell_ang": [[10.35, 0.0], [-5.17, 8.96]], "flat": {"shape": "planar", "raised_atoms": 0, "distances_between_neighbours_ang": [2.51, 2.51, 2.51], "each_atom's_nearest_in_the_slab_ang": ["O 1.95", "O 1.95", "O 1.95"], "heights_over_the_clean_slab's_highest_atom_but_H_ang": [2.06, 2.06, 2.06], "largest_move_of_a_slab_atom_but_H_ang": 0.14, "bader_charge_e": 2.04, "atoms'_Hirshfeld_moments_muB": [0.6, 0.6, 0.6], "moment_of_the_cell_muB": 1.8, "work_function_eV": 3.39, "binding_within_the_cluster_lifted_off_and_frozen_eV": 9.21, "binding_of_that_frozen_cluster_to_the_slab_eV": 7.41, "distance_to_its_periodic_image_ang": 8.3, "atoms_from_its_middle_ang": ["Ta 0.72 1.25 0.00", "Ta 0.72 -1.25 0.00", "Ta -1.45 0.00 0.00"], "nearest_slab_atoms_ang": ["O 0.89 -1.53 -1.93", "O 0.89 1.53 -1.93", "O -1.77 0.00 -1.93"]}, "heaped": {"shape": "planar", "raised_atoms": 1, "distances_between_neighbours_ang": [2.57, 2.57, 2.63], "each_atom's_nearest_in_the_slab_ang": ["O 1.97, O 2.08, O 2.16", "O 1.97, O 2.08, O 2.16", "O 3.57"], "heights_over_the_clean_slab's_highest_atom_but_H_ang": [1.27, 1.27, 3.44], "largest_move_of_a_slab_atom_but_H_ang": 0.38, "bader_charge_e": 2.57, "atoms'_Hirshfeld_moments_muB": [0.1, 0.1, 1.4], "moment_of_the_cell_muB": 1.6, "work_function_eV": 3.38, "binding_within_the_cluster_lifted_off_and_frozen_eV": 8.88, "binding_of_that_frozen_cluster_to_the_slab_eV": 7.51, "distance_to_its_periodic_image_ang": 8.2, "atoms_from_its_middle_ang": ["Ta 0.13 1.32 -0.72", "Ta 0.13 -1.32 -0.72", "Ta -0.26 0.00 1.45"], "nearest_slab_atoms_ang": ["O -1.51 -1.60 -1.79", "O -1.51 1.60 -1.79", "O 1.41 0.00 -1.71", "O 1.13 2.91 -1.80", "O 1.13 -2.91 -1.80", "Ti -0.59 0.00 -2.98", "Ti -0.60 3.06 -3.03", "Ti -0.60 -3.06 -3.03", "Ti 2.08 1.51 -3.02", "Ti 2.08 -1.51 -3.02"]}, "reacted": {"shape": "a line", "distances_between_neighbours_ang": [2.94, 2.94], "each_atom's_nearest_in_the_slab_ang": ["O 1.92, O 1.92, O 1.96", "O 1.90, O 1.95, O 2.00", "O 1.90, O 1.95, O 2.00"], "heights_over_the_clean_slab's_highest_atom_but_H_ang": [1.41, 1.1, 1.1], "slab_bonds_parted": {"O–Ti": 6}, "largest_move_of_a_slab_atom_but_H_ang": 2.56, "bader_charge_e": 4.33, "atoms'_Hirshfeld_moments_muB": [0.0, 0.0, 0.0], "moment_of_the_cell_muB": 0.0, "work_function_eV": 4.13, "distance_to_its_periodic_image_ang": 6.0, "atoms_from_its_middle_ang": ["Ta 0.06 -0.10 0.21", "Ta -2.56 -1.41 -0.10", "Ta 2.50 1.51 -0.10"], "nearest_slab_atoms_ang": ["O -1.47 -0.63 1.25", "O 1.28 0.96 1.25", "O 3.50 0.09 -0.98", "O -1.83 -2.99 -0.98", "O 0.85 -1.46 -0.96", "O -4.33 -1.46 -1.02", "O 3.43 3.02 -1.02", "Ti 1.70 0.10 -2.20", "Ti -0.94 -1.42 -2.20", "Ti -3.50 0.05 -2.24", "Ti 1.71 3.06 -2.24", "Ti 4.37 1.53 -2.28", "Ti -3.51 -3.01 -2.28", "Ti -0.87 1.50 -2.08", "N -2.62 -1.46 -3.42", "N 2.57 1.54 -3.42"]}}, "lone_adatom": {"binding_against_the_free_atom_eV": {"r²SCAN+rVV10": 5.83, "RPBE": 5.28, "PBEsol": 6.78}, "in_r²SCAN+rVV10": {"each_atom's_nearest_in_the_slab_ang": ["O 1.94, O 1.94, O 1.94"], "heights_over_the_clean_slab's_highest_atom_but_H_ang": [1.0], "largest_move_of_a_slab_atom_but_H_ang": 0.29, "bader_charge_e": 1.64, "atoms'_Hirshfeld_moments_muB": [0.4], "moment_of_the_cell_muB": 0.4, "work_function_eV": 4.44}}, "free_atom's_unpaired_electrons": {"r²SCAN+rVV10": 3.0, "RPBE": 3.0, "PBEsol": 3.0}, "bulk_metal_cohesive_energy_eV": {"r²SCAN+rVV10": 8.3, "RPBE": 7.48, "PBEsol": 8.93}, "clean_slab_in_r²SCAN+rVV10": {"work_function_eV": 5.64}, "other_runs": "Those of the lone adatom, the clean slab and the other references are in this pair's record of two atoms, and each smaller cluster's in its own.", "notes_on_the_results": {"doubts": ["With 2 and 3 Ta a reacted structure lies lower in r²SCAN+rVV10, so the intact ones that the energies use are only metastable."]}, "run_times": ["relaxations with a learned potential, and not DFT, 4 runs (111 atoms): 1 to 11 s each on one shared H100.", "search for a cluster's structures on the learned potential PET-MAD-S v1.6.0 (111 atoms): 369 s on 8 vCPUs (AMD EPYC).", "search for a cluster's structures on the learned potential PET-OMat-S v1.0.0 (111 atoms): 542 s on 8 vCPUs (AMD EPYC).", "r²SCAN+rVV10 points of a first look at a cluster, in the DFT code, 10 runs (111 atoms): 100 to 340 s each on 8 vCPUs (AMD EPYC, AMD EPYC 9755, Intel Xeon).", "r²SCAN+rVV10 points of a first look at a cluster (first steps chosen on PET-MAD-S v1.6.0, corrected to them), in the DFT code, 5 runs (111 atoms): 98 to 381 s each on 8 vCPUs (AMD EPYC, Intel Xeon).", "r²SCAN+rVV10 points of a first look at a cluster (first steps chosen on PET-OMat-S v1.0.0, corrected to them), in the DFT code, 4 runs (111 atoms): 160 to 342 s each on 8 vCPUs (AMD EPYC 9755, Intel Xeon).", "r²SCAN+rVV10 points that relax a cluster (first steps chosen on PET-MAD-S v1.6.0, corrected to them), in the DFT code (111 atoms): 124 s on 8 vCPUs (AMD EPYC 9755).", "r²SCAN+rVV10 points that relax a cluster, with the search for lower states (first steps chosen on PET-OMat-S v1.0.0, corrected to them), in the DFT code, 2 runs (111 atoms): 1,506 to 2,031 s each on 32 vCPUs (Intel Xeon).", "r²SCAN+rVV10 points that relax a cluster, with the search for lower states (first steps chosen on PET-MAD-S v1.6.0, corrected to them), in the DFT code (111 atoms): 2,132 s on 32 vCPUs (Intel Xeon).", "RPBE points that relax a cluster, with the search for lower states (first steps chosen on PET-OMat-S v1.0.0, corrected to them), in the DFT code (111 atoms): 547 s on 32 vCPUs (Intel Xeon).", "PBEsol points that relax a cluster, with the search for lower states (first steps chosen on PET-OMat-S v1.0.0, corrected to them), in the DFT code (111 atoms): 509 s on 32 vCPUs (AMD EPYC 9755).", "r²SCAN+rVV10 single points of a cluster lifted off its slab, with the search for lower states, in the DFT code, 2 runs (3 atoms): 451 to 549 s each on 8 vCPUs (AMD EPYC 9755).", "RPBE points that relax a cluster, with the search for lower states (first steps chosen on PET-MAD-S v1.6.0, corrected to them), in the DFT code (111 atoms): 477 s on 32 vCPUs (AMD EPYC 9755).", "PBEsol points that relax a cluster, with the search for lower states (first steps chosen on PET-MAD-S v1.6.0, corrected to them), in the DFT code (111 atoms): 646 s on 32 vCPUs (Intel Xeon)."]}